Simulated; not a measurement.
{"formula": "MgZrRh", "space_group": "Pnma", "property": "orbital make-up of the electronic states", "method": {"name": "r²SCAN, with Löwdin's projections of the states", "program": "our DFT code", "known_error": "In our tests on 61 crystals, our DFT code and VASP agreed within 0.05 eV on a centre and 1 point on a share nine times in ten, but another choice of orbitals often changes a share by 10 to 60% of itself, and typically moves a centre by 0.1 eV, or by 0.3 for an early metal's d and 0.7 for a metal's p."}, "notes": ["Our DFT code projects the states on free atoms' orbitals, made orthogonal by Löwdin's method, and our own script averages over energy, so counts and shares are approximate.", "A shell's centre is the mean energy of the middle 80% of its filled states, over all its element's atoms, and its marks are the means around their 10% and 90% points. Its count includes its share of the bonds, so a formally empty shell has one too.", "Energies are from the Fermi level, and states are counted down to −12 eV, or −17 for Zr 4d. A shell may have gaps between its marks, so its centre is a mean and needn't be a level. Weight in a distant band can pull a mark far out, and the centre too.", "Densities of states are of both spins, and are converged to about 5%, except beside narrow peaks and in dips. Those at the Fermi level are averaged over about 0.1 eV, so beside a steep edge they take in its tail.", "The rest of the states lies in shells that aren't named, such as most elements' outer s, or in no orbital, as between the atoms. Most metals' empty p shells aren't projected on, so their neighbours' counts and shares take in part of that weight."], "caution": "The crystal's structure or ground state is in some doubt; see the notes after the results.", "structure": {"cell": {"a": 5.609, "b": 4.735, "c": 8.202}, "sites": [["Mg", "4c", 0.013, 0.25, 0.2248], ["Zr", "4c", 0.1817, 0.25, 0.5887], ["Rh", "4c", 0.2074, 0.25, 0.9287]], "relaxed_in": "r²SCAN", "starting_structure": "a guess, made by putting other elements into another crystal's structure, and relaxing or resizing it with learned potentials"}, "values": {"filled_shells": {"Zr 4d": {"electrons_per_atom": 3.2, "centre_eV": -2.19, "lower_mark_eV": -4.1, "upper_mark_eV": -0.3}, "Rh 4d": {"electrons_per_atom": 8.4, "centre_eV": -2.79, "lower_mark_eV": -3.8, "upper_mark_eV": -1.7}}, "states_at_the_fermi_level_per_eV_per_atom": 0.59, "mean_states_per_eV_per_atom_in_ranges_from_the_fermi_level": {"−1.5 to 0 eV": 0.58, "−0.3 to 0 eV": 0.65, "0 to 0.3 eV": 0.58, "0 to 1.5 eV": 0.54}, "shares_at_the_fermi_level_percent": {"Zr 4d": 48, "Rh 4d": 19, "the rest": 32}, "states_at_the_fermi_level_per_eV_per_atom_of_its_element": {"Zr 4d": 0.86, "Rh 4d": 0.35}}, "ground_state": {"method": "r²SCAN", "program": "our DFT code", "energy_above_hull_meV_per_atom": 0, "magnetic_order": "none"}, "notes_on_the_results": {"notes": ["Within 1.5 eV of the Fermi level the density of states, per eV and atom and averaged over about 0.1 eV, is highest (0.75) at +0.80 eV. Within 1.5 eV of the Fermi level it is lowest (0.34) at +0.55 eV.", "The remaining notes are on the crystal's structure and ground state.", "Learned potentials relaxed some other structures of this formula and put them higher, and DFT didn't calculate them, so one may still be lower."]}, "run_times": {"this_property": ["Our DFT code, r²SCAN single point with density of states (12 atoms, 280 k-points, 1,344-point k-mesh for the density of states): 39 s on 16 vCPUs (Intel Xeon)."]}}